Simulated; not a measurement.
{"material": "R-3m RbYS₂(0001) on P-3m1 Pr₂O₃(0001)", "family": "junctions of semiconductors and insulators", "design": {"substrate": "Pr2O3", "film": "RbYS2", "fit": 1}, "method": "One abrupt interface between two stoichiometric slabs in vacuum, at 0 K, with the film strained to the substrate. Indices are on the axes of each space group's standard setting. Each crystal was relaxed beforehand in r²SCAN+rVV10 in VASP. The learned potential PET-MAD ranked its faces and endings, and with D3 chose the arrangement, and but for magnetic metals and some other magnets set the film's thinning and inner displacements and each slab's far face, which DFT holds as they are. r²SCAN+rVV10 in our DFT code (PAW, 480 eV, dipole correction) relaxed up to 6 Å on each side of the interface, and the same atoms of each slab alone, for up to three pairs of endings. The values are those of the pair with the highest work of separation less the cost of its two cuts, which is the potential's less what the bare slabs gain in DFT. Band edges are those of the unstrained bulk crystals in HSE06, plus any spin–orbit shift from r²SCAN in VASP, lined up by the atoms' potentials in each slab's middle, and followed to the interface along any field there.", "check_against_measurements": {"summary": "The valence offsets were compared with published measurements on 103 pairs, whatever face was measured, and the conduction offsets on 40, many of them derived from measured gaps. They were 0.91 and 0.93 eV off (root mean square). Half of the valence offsets were within 0.38 eV, but 19 missed by over 1 eV, and the worst by 3.9 eV. Sorted afterwards, those with a face that is said to be made neutral by a partly filled plane, or with a warning of a field, did no better than predicting no change, and those with a gap of over 6 eV were about 1.2 eV off. The work and the dipole are unchecked. About a fifth of the library was added after this comparison: most of its magnets, ordered alloys and semimetals, every crystal of over 24 atoms, and those with Pr, Nd or a noble gas.", "properties": {"valence offset": {"bar": "missed, with a mean error in a change of 0.92 eV, against a bar of 0.35 and 1.76 for predicting no change", "least_change_taken_as_resolved": "0.95 eV"}, "conduction offset": {"bar": "missed, with a mean error in a change of 0.70 eV, against a bar of 0.35 and 1.42 for predicting no change", "least_change_taken_as_resolved": "0.95 eV"}}}, "known_limit": "Our DFT code often warns that a k-mesh, which is shifted off Γ, lacks the crystal's symmetry. For 107 bulk crystals with that warning, the HSE06 gaps were within 0.1 eV of VASP's. Its effect on the slabs is untested.", "warnings": ["The 4f electrons of Pr are held in the core, as for a trivalent atom, by pslibrary's PAW files with an added f projector that was set by agreement with VASP.", "In real Pr₂O₃, 4f levels can lie inside this gap, which may then be narrower by over 1 eV, with a higher valence edge, and neither code has them.", "Nothing tests how far the two crystals would react in time, or whether this interface could be grown. Other faces, endings or oxygen contents can give very different values."], "caution": "Some of these results are doubtful; see the notes after them.", "substrate": {"formula": "Pr2O3", "space_group": "P-3m1", "lattice_lengths_A": [3.882, 3.882, 6.031], "face": "(0001)", "cells_in_the_ending": 1, "outer_planes_before_relaxing": "O, Pr at 0.6 Å, O at 2.1 Å", "on_the_relaxed_bare_face": "each element's outermost atom lies at a depth of 0.0 Å for O and 0.6 Å for Pr", "hse06_gap_eV": 5.2, "r2scan_rvv10_gap_without_spin_orbit_coupling_eV": 4.14, "spin_orbit_coupling_included": true, "bare_ionisation_energy_eV": 6.63, "bare_electron_affinity_eV": 1.43}, "film": {"formula": "RbYS2", "space_group": "R-3m", "lattice_lengths_A": [4.047, 4.047, 22.85], "face": "(0001)", "cells_in_the_ending": 2, "outer_planes_before_relaxing": "Rb, S₂ at 2.3 Å", "on_the_relaxed_bare_face": "each element's outermost atom lies at a depth of 0.0 Å for Rb, 2.0 Å for S and 3.6 Å for Y", "note": "The lattice lengths are the unstrained crystal's, and the bare levels the strained film's.", "hse06_gap_eV": 3.22, "r2scan_rvv10_gap_without_spin_orbit_coupling_eV": 2.65, "spin_orbit_coupling_included": true, "bare_ionisation_energy_eV": 1.83, "bare_electron_affinity_eV": -1.39}, "fit": "2 cells of RbYS₂(0001) on 2 of Pr₂O₃(0001), with [11-20] along [11-20], in 26.1 Å² and 54 atoms; the film is strained by −4.1% and −4.1% in the plane and +2.7% along its normal", "values": {"valence_offset_eV": 4.43, "conduction_offset_eV": 2.45, "work_of_separation_J_per_m2": 0.2, "shortest_distance_across_A": 3.47, "interface_dipole_eV": -0.37, "alignment": "staggered (type II), with the lower conduction edge in Pr₂O₃ and the higher valence edge in RbYS₂"}, "standard_errors": {}, "definitions": {"valence_offset_eV": "The film's valence edge less the substrate's.", "conduction_offset_eV": "The film's conduction edge less the substrate's.", "work_of_separation_J_per_m2": "The energy to part the interface into two relaxed slabs, with the film still strained.", "shortest_distance_across_A": "The shortest distance between an atom of the substrate and one of the film.", "interface_dipole_eV": "How far joining raises the film's levels against the substrate's, from where a common vacuum level puts them."}, "search": ["the learned potential PET-MAD, with D3's dispersion, relaxed 32 placings, and has a work of separation of 0.37 J/m² for this one", "Pr₂O₃ ends, before relaxing and in one cell of its face, in O, Pr at 0.6 Å, O at 2.1 Å", "RbYS₂(0001) is made neutral by a partly filled outer plane, and ends, before relaxing and in 2 cells of its face, in Rb, S₂ at 2.3 Å", "the potential has no spin, and was given La in place of Pr"], "other_endings": [], "bonding": "shortest distance across 3.47 Å (Rb–O, the film's atom first); contacts within 1.17 times their covalent radii and 0.7 Å of both atoms' shortest: Rb–Pr 7.7 per nm² at 4.10–4.11 Å", "structure": {"cell_A": [[3.882, 0.0, 0.0], [0.0, 6.723, 0.0], [0.0, 0.0, 56.0]], "symbols": "O Pr O Pr O O Pr O Pr O O Pr O Pr O O Pr O Pr O O Pr O Pr O O Pr O Pr O Rb S S Y Y S S Rb Rb S S Y Y S S Rb Rb S S Y Y S S Rb", "substrate_atoms": 30, "positions_from_the_learned_potential_A": [[3.88, 2.24, 6.89], [1.94, 1.12, 7.55], [0.0, 0.01, 9.1], [3.88, 2.24, 10.62], [1.94, 1.12, 11.3], [0.0, 2.24, 13.09], [1.94, 1.12, 13.74], [0.0, 0.0, 15.23], [0.0, 2.24, 16.71], [1.94, 1.12, 17.36], [3.88, 2.25, 19.16], [1.94, 1.13, 19.83], [0.01, 0.05, 21.39], [0.0, 2.25, 22.93], [1.95, 1.07, 23.68], [1.94, 5.6, 6.89], [3.88, 4.48, 7.55], [1.94, 3.37, 9.1], [1.94, 5.6, 10.62], [0.0, 4.48, 11.3], [1.94, 5.6, 13.09], [3.88, 4.48, 13.74], [1.94, 3.36, 15.23], [1.94, 5.6, 16.71], [3.88, 4.48, 17.36], [1.94, 5.59, 19.2], [3.88, 4.47, 19.81], [1.94, 3.32, 21.41], [1.94, 5.6, 22.8], [0.0, 4.53, 23.58], [0.01, 6.52, 49.11], [0.01, 2.04, 47.01], [1.95, 5.38, 47.02], [0.01, 4.26, 45.49], [1.95, 0.92, 45.48], [0.01, 6.5, 43.94], [1.95, 3.16, 43.93], [1.95, 5.39, 41.59], [0.01, 2.03, 41.59], [1.95, 0.91, 39.23], [0.01, 4.27, 39.23], [1.95, 3.15, 37.68], [0.01, 6.51, 37.68], [1.95, 5.39, 36.14], [0.01, 2.03, 36.14], [0.01, 4.27, 33.77], [1.95, 0.91, 33.77], [0.01, 6.52, 31.48], [1.95, 3.14, 31.49], [0.01, 2.04, 29.9], [1.95, 5.38, 29.91], [0.01, 4.27, 28.4], [1.95, 0.92, 28.4], [0.01, 6.52, 26.24]], "relaxed_positions_A": [[3.88, 2.24, 6.89], [1.94, 1.12, 7.55], [0.0, 0.01, 9.1], [3.88, 2.24, 10.62], [1.94, 1.12, 11.3], [0.0, 2.24, 13.09], [1.94, 1.12, 13.74], [0.0, 0.0, 15.23], [0.0, 2.24, 16.71], [1.94, 1.12, 17.36], [3.88, 2.25, 19.11], [1.94, 1.14, 19.79], [0.0, 0.04, 21.28], [0.0, 2.25, 22.87], [1.94, 1.09, 23.51], [1.94, 5.6, 6.89], [3.88, 4.48, 7.55], [1.94, 3.37, 9.1], [1.94, 5.6, 10.62], [0.0, 4.48, 11.3], [1.94, 5.6, 13.09], [3.88, 4.48, 13.74], [1.94, 3.36, 15.23], [1.94, 5.6, 16.71], [3.88, 4.48, 17.36], [1.94, 5.6, 19.15], [3.88, 4.47, 19.78], [1.94, 3.32, 21.29], [1.94, 5.61, 22.74], [0.0, 4.52, 23.4], [0.01, 6.52, 49.09], [0.01, 2.03, 46.99], [1.95, 5.38, 47.0], [0.01, 4.25, 45.47], [1.95, 0.92, 45.46], [0.01, 6.5, 43.92], [1.95, 3.15, 43.91], [1.95, 5.39, 41.57], [0.01, 2.02, 41.57], [1.95, 0.9, 39.21], [0.01, 4.26, 39.21], [1.95, 3.14, 37.66], [0.01, 6.51, 37.66], [1.95, 5.39, 36.12], [0.01, 2.02, 36.12], [0.01, 4.26, 33.75], [1.95, 0.9, 33.75], [0.01, 6.51, 31.38], [1.95, 3.14, 31.39], [0.01, 2.04, 29.84], [1.95, 5.37, 29.84], [0.01, 4.25, 28.29], [1.95, 0.91, 28.31], [0.01, 6.51, 26.25]], "largest_force_eV_per_A": 0.021}, "notes_on_the_results": {"warnings": ["In the slab of RbYS₂, the elements' potentials have shifted from the bulk's by amounts that differ by 0.53 eV, and their mean places its edges.", "Alone, the slab of RbYS₂ has states deep in its gap, as a face that isn't fully reconstructed does. Its bare levels, the dipole and the work may therefore be far from a real surface's, and so may the line-up where the crystals hardly bond."]}, "run_times": ["structure search with the learned potential PET-MAD and D3 (54 atoms): 117 s on 16 vCPUs (Intel Xeon).", "r²SCAN+rVV10 potentials and edges of a bulk crystal in our DFT code, 2 runs (4 to 5 atoms): 6 to 10 s each on 16 vCPUs (Intel Xeon).", "HSE06 band edges of a bulk crystal in our DFT code (5 atoms): 28 s on 16 vCPUs (Intel Xeon).", "HSE06 band edges of a bulk crystal in our DFT code (4 atoms): 7 s on 16 vCPUs (AMD EPYC).", "r²SCAN+rVV10 relaxation of a slab in our DFT code, 3 runs (24 to 54 atoms): 39 to 181 s each on 16 vCPUs (AMD EPYC, Intel Xeon).", "r²SCAN+rVV10 single point of a slab in our DFT code, 3 runs (24 to 54 atoms): 20 to 66 s each on 16 vCPUs (AMD EPYC, Intel Xeon)."]}